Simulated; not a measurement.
{"film": "amorphous In–Ga–Zn oxide (In:Ga:Zn = 2:1:2)", "defect": "one F in place of an O", "series": "F atoms in place of O in amorphous In–Ga–Zn oxide (In:Ga:Zn = 2:1:2), from site to site", "method": "Plane-wave PAW DFT in our DFT code, at the one k-point (¼, ¼, ¼) and at the film's own fixed lattice. r²SCAN found the structures, with the middle of a smooth cutoff at 330 eV in the searches and then at 540 eV. HSE06, DD-PBE0 and HISS are single points at those structures, at 510 eV. DD-PBE0 has 1/ε∞ = 0.265 of exact exchange, by the film's calculated ε∞, and HISS is a double range-separated hybrid. An even number of electrons was relaxed without spin, and then tested for a lower magnetic state in r²SCAN, but not in the hybrids. \"HSE06, relaxed\" is no single point, but has each structure converged again in HSE06. At each charge DFT relaxed starting structures about the site. Where a first round of those gave a form of the wanted sort, with an even number of electrons, a learned potential proposed more. The lowest form of that sort was taken, which needn't be the lowest in the cell. Where hops were searched, it then settled, step by step, into any lower minimum that it reaches with its charge kept, either over less than 0.2 eV or, if that minimum is no hop away, by a way no higher than its lowest hop. The film wasn't annealed about it. At +1 it's the ion F⁻ at the chosen O's site, or within 2.5 Å of it. At −1, r²SCAN searched for a form that traps two further electrons on metals, of which one lies within 4.2 Å of that site or of the ion. Where there is none, or the level (+1/−1) lies over the conduction edge, it's a shallow donor as far as this search shows, and any such trap is at most metastable. Its starts had the ion at or beside its site, so that form and level are for an ion that has had no time to diffuse away. Parting into a neutral vacancy and a distant ion is often lower, and is estimated apart, where both were calculated. That adds the vacancy's formation energy to that of the added ion that is its cell's lowest in r²SCAN, with no interaction or barrier. Charge 0 wasn't searched, since all three traps of one electron that we tested gave it to the band in a larger cell. A hop moves the defect by over 1.5 Å, or changes which anions are bonded to each other. It keeps its charge all the way, and in r²SCAN has a barrier back of at least 0.15 eV. Ways on which the charge leaves for a band weren't aimed at, and don't count. A move of under 2.5 Å counts only if the ion both loses a metal and gains one. Changing places with an O was hardly searched. A hop may only cross the void that it's in, and leaving that can take several times as much, so the lowest doesn't show how mobile it is. Its hops were aimed at places between the film's atoms. Most leave its own site vacant, though an O may move in. Those by way of a second vacancy, which may be far lower, weren't searched. A hop's barrier is r²SCAN's highest saddle over the start, with no zero-point energy or correction for images. Where it has several, those within 0.1 eV of that one were tested too, and some lower ones, as where its prefactor is large. Its rate adds the waiting time over any of them that lengthens the wait by a quarter or more in some method. An untested one may still be the slowest. A rate is along that one way, and counts no time in any minimum but the start. A hop's end may fall further. A single hop may be undone, so these aren't the activation energies of diffusion. Climbing-image nudged elastic bands (NEBs) ran towards the likeliest neighbouring minima. A saddle was sought at each hump, and any that converged was relaxed down both sides, until saddles, or NEBs with no hump, joined the two ends, or a few rounds had run. The lowest hops found are given, with each sort of end in turn. Rates are from harmonic transition-state theory with quantum modes and no thermal expansion, times Skodje and Truhlar's tunnelling factor for a parabolic barrier. A prefactor is one saddle's rate divided by exp(−barrier/kT), so it includes the zero-point energy, which the barrier leaves out. Every method's rate has r²SCAN's prefactor, in which any other mode within 15 cm⁻¹ of zero counts as 15. The modes are the whole cell's, at the lower cutoff. Structures and charges are r²SCAN's. A way that was still unjoined after a few rounds of NEBs was dropped, unless those put it under every joined hop, in which case more were run. In, Ga and Zn count as bonded to O, F or N within 2.65, 2.35 and 2.5 Å, and to Cl within 0.35 more. Two anions are bonded within 2.1 Å, or 2.3 with Cl. A metal's count of O leaves out an added O₂. Its bond to O is broken or made if it passes that length by 0.15 Å on both sides.", "film's_making": "The film is modelled by 7 cubic, periodic and stoichiometric cells of 161 atoms, with no surface and no hydrogen of their own. A learned potential cooled each from a melt, at 10 K/ps from 1,900 to 700 K, at no pressure. 1 more of this film's cells was dropped for beginning to crystallise. r²SCAN relaxed the cells to zero pressure, though a cube keeps a shear stress of about 1 GPa, and aged them: it put a vacancy (neutral, and +2) or a proton at each O, or a hydride beside each metal atom, relaxed, undid that and relaxed again, and kept any form that was over 0.04 eV lower with no O–O or metal–metal bond. A wider search can still find lower ones. A sputtered or ALD film isn't made so, and its structure may differ.", "known_errors": "At 14 sites of seven such defects in two compositions, r²SCAN's search was repeated with about twice the starts and paths. Two, of F and Cl in an O's place, found lower starts and hadn't ended. Of the others' 14 lowest barriers, eight stayed within 0.05 eV, and six fell, by 3 to 23%, so a lower hop is often missed. Converged again in cells four times as large, in r²SCAN at the lower cutoff, 13 barriers moved by 0.06 eV (root mean square; 4% of their mean), and one of them by about 20%. Another, which moves 26 atoms, didn't converge there. At the same structures, 94 r²SCAN barriers, none of them O₂'s, differed in VASP by 0.05 eV (root mean square; 4% of their mean), and the oxide ion's by 9%. Against the RPA at the same structures, 131 barriers of F, Cl, N₂ and the oxide ion differed by 8% in r²SCAN, 4% in HSE06, 5% in DD-PBE0 and 14% in HISS (root mean squares, over their mean of 1.3 eV). These defects' prefactors weren't tested, and nor was the harmonic approximation.", "lab_check": "We know of no measured barrier or rate that is surely this defect's, so these values are unchecked.", "cell": {"atoms": "In28 Ga14 Zn28 O91", "side_Å": 12.76, "film's_density_g/cm³": 6.03}, "site": "cell 5, site 157 (InGaZn), an O that was chosen at random, apart from its cell's others", "charges": [{"charge": "+1", "start": {"it_is": "a fluoride ion", "its_anions": [{"atom": "F", "its_metals_(and_how_many_O_each_has)": "Ga at 2.11 Å (4 O), In at 2.22 Å (4 O), In at 2.38 Å (4 O)", "Bader_charge_e": -0.81}]}, "search": "58 relaxations at neighbouring places, 70 NEBs and 68 saddles, some of which may be the same", "hops": [{"hop": "F moves to another place", "its_move_Å": 4.82, "its_metals": {"kept": "none", "lost": "In2Ga", "gained": "In2"}, "from_its_site_at_the_start_and_the_end_Å": [1.4, 5.6], "an_O_ends_within_1_Å_of_where_it_was": false, "saddles_on_the_way": 3, "film's_change": {"furthest_move": "F by 4.82 Å", "move_over_0.5_Å": "1 F, 1 O and 1 In", "bonds_broken": "1 In–O", "bonds_made": "1 In–O"}, "saddle": {"its_unstable_mode_moves_most": "F", "its_anions": [{"atom": "F", "its_metals_(and_how_many_O_each_has)": "In at 2.23 Å (5 O), In at 2.28 Å (5 O), In at 2.57 Å (5 O)", "Bader_charge_e": -0.81}], "atoms_within_3.5_Å_of_the_moving_F_xyz": "F 0.00 0.00 0.00; In -1.03 -1.50 -1.29; In 1.17 1.92 -0.42; O 2.55 0.00 -0.25; In 1.79 -0.17 1.84; O 1.05 1.75 1.62; O -2.04 0.35 -1.61; O -1.93 -1.73 0.58; In -2.76 0.96 0.32; O 0.64 -1.24 -2.67; O 0.88 1.57 -2.49; Ga -0.90 1.13 -2.84; O 0.59 -1.41 2.97; Zn -1.00 -2.45 2.12", "imaginary_wavenumber_cm⁻¹": 26}, "end": {"it_is": "a fluoride ion", "its_anions": [{"atom": "F", "its_metals_(and_how_many_O_each_has)": "In at 2.13 Å (4 O), In at 2.35 Å (5 O)", "Bader_charge_e": -0.81}]}, "end_over_the_start_eV": {"r²SCAN": -0.34, "HSE06": -0.36, "DD-PBE0": -0.36, "HISS": -0.4}, "barrier_eV": {"r²SCAN": 0.26, "HSE06": 0.28, "DD-PBE0": 0.29, "HISS": 0.31}, "barrier's_range_across_methods": {"eV": 0.05, "percent_of_their_mean": 16}, "repeats": [{"method": "r²SCAN in VASP 6.6.1, with its usual PAW potentials (In_d, Ga_d, Zn, O and F), at 600 eV and at the same k-point and structures. Where a filled level lies within 0.5 eV of the conduction edge, the lower of a singlet and a triplet is taken. A charged cell's PBEsol start warns of BRMIX, as it begins from neutral atoms.", "barrier_eV": 0.28}], "zero-point_change_eV": -0.02, "other_saddles_that_slow_it": [{"over_r²SCAN's_highest_eV": {"r²SCAN": -0.03, "HSE06": -0.02, "DD-PBE0": -0.01, "HISS": 0.01}, "imaginary_wavenumber_cm⁻¹": 61, "zero-point_change_eV": -0.03, "prefactor_THz": {"100 °C": 13.0, "250 °C": 13.0, "400 °C": 13.0}}], "rates": {"100 °C": {"prefactor_THz": 10.0, "log10_of_the_rate_per_second": {"r²SCAN": 9.4, "HSE06": 9.0, "DD-PBE0": 9.0, "HISS": 8.5}, "range_in_decades": 0.8}, "250 °C": {"prefactor_THz": 10.0, "log10_of_the_rate_per_second": {"r²SCAN": 10.3, "HSE06": 10.1, "DD-PBE0": 10.1, "HISS": 9.7}, "range_in_decades": 0.6}, "400 °C": {"prefactor_THz": 10.0, "log10_of_the_rate_per_second": {"r²SCAN": 10.9, "HSE06": 10.7, "DD-PBE0": 10.7, "HISS": 10.4}, "range_in_decades": 0.5}}, "notes": ["Its rates count the other saddle given too, while the barrier and the prefactor beside them are those of r²SCAN's highest alone. A height over it is from single points at both saddles, as the search left them, with spin tested only at a narrow gap."]}], "barriers_of_the_other_hops_that_were_found,_in_r²SCAN_at_the_lower_cutoff_eV": [0.32, 0.48, 0.61, 0.97, 1.32, 1.8, 1.94, 2.38, 2.41, 2.65, 2.96, 3.02], "notes": ["While its hops were searched, it settled 0.24 eV under the first search's lowest form, in r²SCAN, and they start from there.", "r²SCAN's search also met a minimum 0.60 eV under the start, with the defect 4.1 Å away and 8 of the atoms moved by over 0.5 Å.", "At the start, relaxing in HSE06 led to another structure, with a move of 0.5 Å, so that has no value."]}], "note_on_the_runs": "A run of rough relaxations has up to four, with the time of all and the steps of the longest.", "run_times": ["rough r²SCAN relaxations of a search, in our DFT code, 16 runs (161 atoms): 402 to 1,796 s each on 4 vCPUs (AMD EPYC, AMD EPYC 9755, Intel Xeon).", "rough r²SCAN bands, with their saddles and descents, in our DFT code, 70 runs (161 atoms): 196 to 5,605 s each on 4 vCPUs (AMD EPYC, AMD EPYC 9755, Intel Xeon).", "r²SCAN saddle search and single point, in our DFT code (161 atoms): 287 s on 8 vCPUs (AMD EPYC 9755).", "single points in HSE06, DD-PBE0, HISS, with the search for lower states, in our DFT code, 2 runs (161 atoms): 38 to 43 s each on one H100.", "HSE06 saddle search and single point, in our DFT code (161 atoms): 66 s on one H100.", "r²SCAN relaxation and single point, in our DFT code (161 atoms): 149 s on 8 vCPUs (AMD EPYC).", "HSE06 relaxation and single point, in our DFT code (161 atoms): 22 s on one H100.", "the whole cell's rough r²SCAN force constants, by finite differences, in our DFT code, 3 runs (161 atoms): 182 to 228 s each on one H100.", "single points in r²SCAN, HSE06, DD-PBE0, HISS, with the search for lower states, in our DFT code, 2 runs (161 atoms): 40 s each on one H100."]}